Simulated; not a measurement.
{"property": "local vibrational modes of a defect", "host": "4H-SiC", "formula": "SiC", "defect": "S on a site of C paired with an interstitial F", "symbol": "S_C–F_i", "charge": "+1", "space_group_of_the_host": "P6_3mc", "series": ["Local modes of an interstitial F paired with another defect, in 4H-SiC", "Local modes of S_C–F_i in 4H-SiC, by charge", "Local modes of S_C–F_i(+1) across hosts"], "method": "Every value is calculated by DFT, and not measured, in the plane-wave PAW program VASP 6.6.1, and is in the meta-GGA r²SCAN unless it's under another method's name. The cell has 96 sites, on the lattice of r²SCAN in our DFT code, with one mean-value k-point, a cutoff of 500 eV and the PAW files C_GW_new, F_GW_new, S_GW and Si. Its charge has a uniform background, and its forces no correction for that. Each run began with a rough one in PBEsol, from neutral atoms, whose mismatch in charge can set off a BRMIX warning there. The form and spin that it starts from were the lowest at this charge in HSE06, in a search of many sites, shapes and spins in our DFT code, on an earlier build, in which this charge is stable for some Fermi levels. That leaves out states whose carrier spreads into the host's bands. Such a search misses a lower form in about 4% of cases. r²SCAN relaxed that start, and moved the light atom (F#1) by ±0.02 Å along three axes. The other force constants began as the perfect supercell's in r²SCAN, with guessed springs for new bonds. Those that a local mode needs were then calculated, by further moves along it, until at least 95% of it lay along calculated moves. That analysis is by our own code. To compare methods, the screened hybrid HSE06 and the GGAs PBEsol and RPBE were each set to relax the defect in that cell, and to move it there along the highest of those modes, up to three (only the highest of a degenerate set), allowing for a small change in their shape. All keep that one lattice. Each method's own would change its values. There is no dispersion term, spin–orbit coupling, temperature or zero-point expansion of the lattice.", "lab_check": "For modes of heavier atoms, r²SCAN passed a check against 45 measured lines in semiconductors, with none in an oxide. It found no mode for one. Its harmonic values of the rest were 2.0% off on average and 9% at worst, and its changes between defects in one host were 8% off, with the right sign in 269 of the 270 that were over 3%. HSE06 was about 2% off, and PBEsol and RPBE 3 to 4% too low. Over both H and heavier atoms, 45 isotope shifts were 4.6% off. Most of the measured lines were read in abstracts, reviews and tables, and no mode in a gap of the host's bands was among them.", "known_error": "In 95 defects in oxides, nitrides and other crystals with wide gaps, a cell of about twice this size changed local modes by 0.5% on average and 2.6% at most, but for one that relaxed otherwise. A 2×2×2 k-mesh changed those of about 120 defects by 0.2% on average and 3% at most. Harder PAW files at 950 eV changed 115 defects' modes by 0.5% on average and 7% at most. Moving every atom changed three defects' by at most 0.2%. A mode near a band's edge can count as local in one cell and not in another, and one can be missed if it's weakly localised, above all in a gap, or if it lies mostly on a displaced neighbour. Under 1,000 cm⁻¹ HSE06's values, which come from its forces, are now and then rough. ", "definitions": "A local mode here lies outside the perfect crystal's phonon bands (over 1% above their top, or in a gap and 2.5% clear of them), and has at least 30% of its kinetic energy on the light atoms and their neighbours. The defect's other atoms may have modes of their own, which are given apart, and only where they were calculated and lie over 2% above the bands. The point group is that of the atoms within about 3 Å of the defect, to 0.05 Å. Modes that it makes degenerate are given as one, at their mean, since the cell's shape and its k-points can split them, and can lower the point group too. Wavenumbers are harmonic unless they're called anharmonic, and are for each element's commonest isotope. Whether a mode shows in infrared absorption or Raman scattering isn't calculated. A light atom's force constants and own wavenumbers are with every other atom held, along its three principal axes, and aren't lines of a spectrum. Its quartiles are those of the wavenumbers among which its kinetic energy along that axis is shared once all atoms move. Inside the host's bands these are rough, since they rest mostly on the perfect crystal's force constants, and are no sharp lines. A small v is a vacancy.", "notes": ["It may have further local modes, whose calculation didn't settle."], "structure_in_r²SCAN": {"shape": "One F lies between the sites, with 3 Si at 1.92 to 1.93 Å, 1 S at 2.23 Å and 5 C at 2.29 to 2.34 Å. One S lies on a 4-fold site of C, with 4 Si at 2.10 to 2.24 Å and 1 F at 2.23 Å. Those two atoms are 2.23 Å apart.", "point_group": "Cs", "atoms_Å": {"F#1": "0.000 0.000 0.000", "Si#2": "-1.438 -0.833 -0.952", "Si#3": "0.063 1.798 -0.692", "Si#4": "1.590 -0.848 -0.688", "S#5": "-1.577 -0.915 1.283", "C#6": "0.081 1.910 1.254", "C#7": "1.696 -0.889 1.254", "C#8": "-1.542 0.985 -1.412", "C#9": "0.086 -1.831 -1.409", "C#10": "1.657 0.951 -1.351", "Si#11": "1.613 0.925 1.856"}, "largest_force_left_eV/Å": 0.008}, "electrons_in_r²SCAN": {"net_spin_μB": 0, "least_gap_within_one_spin_at_the_k_point_eV": 2.74, "energies_of_other_net_spins_above_it_unrelaxed_eV": {"2 μB": 2.72}}, "top_of_the_host's_phonon_bands_in_r²SCAN": "956 cm⁻¹, from the force constants of a perfect cell of 160 sites. Those lack the long-range field of the longest longitudinal optical waves, which may lie higher, or in a gap. Without that field a gap among the optical bands can also close, and a mode in it then isn't listed.", "local_modes": [{"r²SCAN_wavenumber_cm⁻¹": 709, "degeneracy": 1, "lies": "in the gap between the host's phonon bands, from 627 to 740 cm⁻¹", "motion": "It's mostly a motion of other atoms, with under a tenth of its kinetic energy on F#1.", "shares_of_its_kinetic_energy": {"C#6": 0.52, "C#7": 0.1, "Si#11": 0.07, "Si#3": 0.04, "C#10": 0.02}, "moves_for_a_longest_of_1": {"F#1": "0.02 -0.05 0.00", "Si#3": "-0.01 0.00 -0.19", "Si#4": "0.02 -0.01 0.09", "C#6": "0.42 -0.33 0.85", "C#7": "0.05 -0.22 -0.38", "C#10": "-0.12 0.18 0.00", "Si#11": "-0.16 0.17 -0.06"}, "changes_of_bonds_with_those_moves": {"F#1–Si#3": 0.12, "F#1–C#6": 0.24, "F#1–C#7": -0.12}, "isotopes_in_r²SCAN": [{"change": "¹³C in place of ¹²C at C#6", "wavenumber_cm⁻¹": 692, "shift_cm⁻¹": -17.3}], "by_method_cm⁻¹": {"r²SCAN": 709, "HSE06": 719, "PBEsol": 704, "RPBE": 705}, "methods'_range_as_%_of_their_mean": 2.1}], "light_atoms_in_r²SCAN": [{"atom": "F#1", "neighbours_Å": {"Si#2": 1.915, "Si#3": 1.928, "Si#4": 1.929, "S#5": 2.229, "C#6": 2.286, "C#7": 2.289, "C#8": 2.311, "C#9": 2.312, "C#10": 2.34}, "principal_axes": [{"axis": "-0.51 -0.68 -0.52", "force_constant_eV/Å²": 14.1, "own_wavenumber_cm⁻¹": 450, "quartiles_cm⁻¹": [320, 390, 450]}, {"axis": "0.62 -0.71 0.31", "force_constant_eV/Å²": 14.0, "own_wavenumber_cm⁻¹": 447, "quartiles_cm⁻¹": [300, 390, 450]}, {"axis": "0.59 0.17 -0.79", "force_constant_eV/Å²": 13.6, "own_wavenumber_cm⁻¹": 441, "quartiles_cm⁻¹": [320, 390, 460]}]}], "bonds_by_method_Å": {"mean from F#1 to Si#2, Si#3 and Si#4": {"r²SCAN": 1.924, "HSE06": 1.926, "PBEsol": 1.937, "RPBE": 1.94}}, "host_crystal": {"primitive_cell_Å": ["3.0779 0.0000 0.0000", "-1.5390 2.6655 0.0000", "0.0000 0.0000 10.0772"], "supercell_matrices": {"96 sites": [[4, 2, 0], [-2, 2, 0], [1, 2, 1]]}}, "run_times": ["r²SCAN relaxation, force constants and local modes, in VASP, in the small cell (97 atoms): 6,225 s on 16 vCPUs (Intel Xeon).", "HSE06 relaxation and displacements, in VASP, in the small cell (97 atoms): 937 s on 32 vCPUs (Intel Xeon).", "PBEsol relaxation and displacements, in VASP, in the small cell (97 atoms): 271 s on 16 vCPUs (AMD EPYC).", "RPBE relaxation and displacements, in VASP, in the small cell (97 atoms): 143 s on 16 vCPUs (AMD EPYC).", "r²SCAN single point at another spin, in VASP, in the small cell (97 atoms): 212 s on 16 vCPUs (Intel Xeon)."]}